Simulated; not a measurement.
{"title": "Ordered monolayers of R–SO₃H (R = phenyl) on bare rutile GeO₂(110)", "method": "Plane-wave PAW DFT in VASP 6.6.1, at 0 K with no vibrations. rev-vdW-DF2 relaxed the structures, and r²SCAN+rVV10, optB88-vdW and BEEF-vdW are single points on those. The three vdW-DFs use VASP's recommended PAW datasets at 500 eV, and r²SCAN+rVV10 harder ones at 600 eV. The single points have real-space projectors, a dipole correction and on a metal a finer mesh of k-points than the relaxations. Smearing is Gaussian, of 0.15 eV on a metal and otherwise 0.03, and energies are extrapolated to none. At each density, rigid molecules with extended chains were packed from random starts, the learned potential PET-MAD-S with D3 relaxed and varied the best of those, and DFT relaxed the lowest few. The free molecule is the lowest of up to four conformers, with its chain extended. A second search on the potential began from the lowest arrangements of the heads and their protons that it had found with ethyl tails.", "known_errors": "This kind of calculation missed our marks against measured monolayers, each of which was compared at its measured density, or else at the one with the lowest energy per molecule. For 33 layers the change of work function was off by 0.5 to 0.6 eV (69 to 87%, by the functional), mostly too negative, which is about as poor as guessing one value. Only 8 of those were measured from a clean face, and there rev-vdW-DF2 was off by 0.4 eV (56%). The tilts of 22 were off by 23° (109%), mostly too large. The thicknesses of 13 were off by 18%, and the densities of 18 by 19%, both mostly too small. The energies are unchecked. A second, harder search of 55 random layers found a packing over 0.1 eV lower for 3 of them, by up to 0.3 eV (16%). It moved their changes of work function, which depend strongly on the packing, by about 0.14 eV (12%) on average, and by up to 1.6 eV. Finer k-points moved 16 layers' energies by at most 0.02 eV (0.3% on average). The layer is a perfect crystal with at most three molecules in its cell, on a flat face. So small a cell can space the heads unevenly, which overstates a layer's crowding. A real layer has disordered chains, domains and pinholes, and may rebuild the face, as thiolates do on Cu, Ag and Au by binding adatoms. The search started from the stated form of the head, with acidic protons free to move, so another form may be lower. No barrier to forming the layer, or to its falling apart, was calculated. The energies leave out the entropy that a gas loses on binding, and any solvent, so they don't by themselves say which density forms. ", "face": {"name": "bare rutile GeO₂(110)", "made": "The slab was cut from the bulk crystal, with 4 trilayers, of which the lowest 2 are held. Its back is bare and relaxed. It keeps the lattice constants of r²SCAN+rVV10, and was relaxed again in each layer's own cell.", "caveat": "Binding on this face changes with the number of layers. On the bare slab, split water is bound about 0.1 eV (7%) more weakly than with five or six."}, "molecule": {"formula": "C₆H₆O₃S", "smiles": "OS(=O)(=O)c1ccccc1", "R": "phenyl"}, "equation": "R–SO₃H → RSO₃* + H*", "notation": "* marks what is on the face, and a negative energy is downhill from the clean face and the gas. The H* is on one of the face's anions. A tilt is from the face's normal, and the thickness runs from the clean face's highest atom to each molecule's highest, both other than H, and is averaged over the cell's molecules. The change of work function is that of the vacuum level over the face, against that under the slab. It leaves out band bending.", "layers": [{"molecules_per_nm²": 4.2, "area_per_molecule_Å²": 23.8, "molecules_in_the_cell": 3, "k_points": "2×3", "energy_of_the_equation_per_molecule_eV": {"rev-vdW-DF2": -1.96, "r²SCAN+rVV10": -2.29, "optB88-vdW": -2.23, "BEEF-vdW": -1.38}, "energy_per_area_in_rev-vdW-DF2_eV_per_nm²": -8.2, "change_of_work_function_eV": {"rev-vdW-DF2": -2.6, "r²SCAN+rVV10": -2.65, "optB88-vdW": -2.6, "BEEF-vdW": -2.54}, "tilt_of_each_tail_degrees": [35, 29, 44], "thickness_Å": 5.9, "each_molecule's_bonds_to_the_face_Å": ["O–Ge 1.97, O–Ge 2.03", "O–Ge 1.96", "none"], "packings_relaxed_with_the_potential": 477, "DFT's_other_packings_above_it_eV_per_molecule": [0.01, 0.04, 0.06], "notes_on_the_results": {"doubts": ["Not every molecule has a bond to the face, going by distances.", "Protons moved as it relaxed. In each cell the molecules have given 2 to the face, where by the equation they give 3. The values are of the relaxed structure."]}}, {"molecules_per_nm²": 3.74, "area_per_molecule_Å²": 26.8, "molecules_in_the_cell": 2, "k_points": "2×3", "energy_of_the_equation_per_molecule_eV": {"rev-vdW-DF2": -2.25, "r²SCAN+rVV10": -2.68, "optB88-vdW": -2.53, "BEEF-vdW": -1.64}, "energy_per_area_in_rev-vdW-DF2_eV_per_nm²": -8.4, "change_of_work_function_eV": {"rev-vdW-DF2": -2.44, "r²SCAN+rVV10": -2.49, "optB88-vdW": -2.44, "BEEF-vdW": -2.37}, "tilt_of_each_tail_degrees": [41, 28], "thickness_Å": 5.4, "each_molecule's_bonds_to_the_face_Å": ["O–Ge 1.92", "O–Ge 2.03, O–Ge 2.05"], "packings_relaxed_with_the_potential": 479, "DFT's_other_packings_above_it_eV_per_molecule": [0.02, 0.18]}, {"molecules_per_nm²": 2.8, "area_per_molecule_Å²": 35.7, "molecules_in_the_cell": 1, "k_points": "3×3", "energy_of_the_equation_per_molecule_eV": {"rev-vdW-DF2": -2.55, "r²SCAN+rVV10": -3.0, "optB88-vdW": -2.81, "BEEF-vdW": -2.0}, "energy_per_area_in_rev-vdW-DF2_eV_per_nm²": -7.1, "change_of_work_function_eV": {"rev-vdW-DF2": -2.41, "r²SCAN+rVV10": -2.47, "optB88-vdW": -2.42, "BEEF-vdW": -2.36}, "tilt_of_each_tail_degrees": [47], "thickness_Å": 4.6, "each_molecule's_bonds_to_the_face_Å": ["O–Ge 2.04, O–Ge 2.05"], "packings_relaxed_with_the_potential": 209, "DFT's_other_packings_above_it_eV_per_molecule": [0.06, 0.07]}], "between_the_densities": {"molecules_per_nm²_with_the_lowest_energy_per_molecule": {"rev-vdW-DF2": 2.8, "r²SCAN+rVV10": 2.8, "optB88-vdW": 2.8, "BEEF-vdW": 2.8}, "one_density_is_within_0.05_eV_of_the_lowest_in_every_method": true, "energy_of_each_added_molecule_eV": {"from 2.80 to 3.74 per nm²": {"rev-vdW-DF2": -1.4, "r²SCAN+rVV10": -1.7, "optB88-vdW": -1.7, "BEEF-vdW": -0.6}, "from 3.74 to 4.20 per nm²": {"rev-vdW-DF2": 0.3, "r²SCAN+rVV10": 0.8, "optB88-vdW": 0.1, "BEEF-vdW": 0.7}}, "note": "An added molecule's energy is a small difference between two layers, which magnifies their errors several times."}, "structure_of_one_layer": {"molecules_per_nm²": 3.74, "cell_Å": [[-8.294, 1.68, 0.0], [1.318, -6.722, 0.0], [0.0, 0.0, 36.0]], "atoms_Å": ["O -4.15 0.84 1.00 held", "Ge -2.33 -1.68 2.46 held", "Ge -1.67 -5.04 2.07 held", "O -1.84 0.10 2.16 held", "O -2.81 -3.46 2.16 held", "O -4.15 0.84 3.44 held", "O -2.33 -1.68 4.26 held", "Ge -4.15 0.84 5.28 held", "Ge -3.49 -2.52 5.51 held", "O -2.38 -4.05 5.39 held", "O -0.95 -6.03 5.39 held", "O -2.33 -1.68 6.68 held", "O -4.14 0.83 7.30", "Ge -2.32 -1.69 8.62", "Ge -1.66 -5.04 8.53", "O -1.86 0.14 8.58", "O -2.78 -3.51 8.55", "O -4.15 0.85 9.75", "O -2.28 -1.73 10.48", "Ge -4.11 0.79 11.64", "Ge -3.43 -2.52 11.77", "O -2.38 -4.12 11.79", "O -0.94 -6.03 11.72", "O -2.33 -1.70 12.95", "O -0.51 -4.20 1.00 held", "Ge -0.00 -0.00 2.46 held", "Ge 0.66 -3.36 2.07 held", "O -6.49 -3.26 2.16 held", "O -0.49 -1.78 2.16 held", "O -0.51 -4.20 3.44 held", "O -0.00 -0.00 4.26 held", "Ge -0.51 -4.20 5.28 held", "Ge -1.16 -0.84 5.51 held", "O -0.06 -2.37 5.39 held", "O -6.92 -2.67 5.39 held", "O -0.00 -0.00 6.68 held", "O -0.50 -4.21 7.31", "Ge -0.00 -0.01 8.64", "Ge 0.65 -3.37 8.53", "O -6.52 -3.23 8.61", "O -0.45 -1.82 8.55", "O -0.51 -4.19 9.80", "O -0.00 -0.04 10.56", "Ge -0.50 -4.21 11.78", "Ge -1.19 -0.89 11.80", "O 0.01 -2.40 11.80", "O -6.90 -2.69 11.74", "O -0.02 0.03 13.01", "O -6.47 -0.84 1.00 held", "Ge -4.65 -3.36 2.46 held", "Ge -5.31 0.00 2.07 held", "O -4.17 -1.58 2.16 held", "O -5.14 -5.14 2.16 held", "O -6.47 -0.84 3.44 held", "O -4.65 -3.36 4.26 held", "Ge -6.47 -0.84 5.28 held", "Ge -5.82 -4.20 5.51 held", "O -6.03 0.99 5.39 held", "O -4.60 -0.99 5.39 held", "O -4.65 -3.36 6.68 held", "O -6.47 -0.86 7.30", "Ge -4.65 -3.37 8.63", "Ge -5.31 -0.01 8.50", "O -4.20 -1.55 8.58", "O -5.11 -5.18 8.58", "O -6.48 -0.83 9.76", "O -4.62 -3.39 10.54", "Ge -6.44 -0.88 11.65", "Ge -5.80 -4.22 11.73", "O -6.01 0.96 11.74", "O -4.59 -1.02 11.58", "O -4.67 -3.32 13.00", "O -2.41 -3.75 15.09", "S -0.98 -3.59 14.95", "O -0.43 -4.30 13.70", "O -0.45 -2.24 15.08", "C -0.20 -4.57 16.22", "C -0.90 -4.81 17.40", "C -0.25 -5.47 18.44", "C 1.07 -5.89 18.30", "C 1.76 -5.65 17.10", "C 1.13 -4.98 16.05", "H -1.94 -4.50 17.48", "H -0.79 -5.67 19.37", "H 1.58 -6.41 19.12", "H 2.80 -5.98 16.98", "H 1.65 -4.78 15.12", "O -4.18 0.57 13.66", "S -5.42 0.19 14.41", "O -6.28 1.33 14.73", "O -6.19 -0.89 13.69", "C -4.86 -0.50 15.93", "C -5.74 -0.45 17.01", "C -5.30 -0.95 18.24", "C -4.01 -1.49 18.35", "C -3.16 -1.54 17.25", "C -3.58 -1.04 16.01", "H -6.74 -0.03 16.89", "H -5.97 -0.93 19.10", "H -3.67 -1.88 19.31", "H -2.15 -1.95 17.34", "H -2.92 -1.08 15.14", "H 0.35 -0.44 13.80", "H -4.31 -3.83 13.77"]}, "run_times": ["rev-vdW-DF2 relaxation of a molecule in VASP, with the learned potential PET-MAD-S choosing the steps (16 atoms): 421 s on 32 vCPUs (Intel Xeon).", "single points of a molecule in VASP, in rev-vdW-DF2, optB88-vdW, BEEF-vdW (16 atoms): 269 s on 32 vCPUs (AMD EPYC).", "single points of a molecule in VASP, in r²SCAN+rVV10 (16 atoms): 225 s on 32 vCPUs (AMD EPYC).", "search over packings with the learned potential PET-MAD-S and D3, 12 runs (96 to 144 atoms): 808 to 2,775 s each on 32 vCPUs (AMD EPYC, Intel Xeon).", "rev-vdW-DF2 relaxation in VASP, with the learned potential PET-MAD-S choosing the steps, 16 runs (64 to 144 atoms): 286 to 4,692 s each on 32 vCPUs (AMD EPYC, Intel Xeon).", "single points in VASP, in rev-vdW-DF2, optB88-vdW, BEEF-vdW, 5 runs (64 to 144 atoms): 672 to 1,537 s each on 32 vCPUs (AMD EPYC, Intel Xeon).", "single points in VASP, in r²SCAN+rVV10, 6 runs (48 to 144 atoms): 731 to 2,570 s each on 32 vCPUs (AMD EPYC, Intel Xeon).", "single points in VASP, in rev-vdW-DF2, with spin, 3 runs (64 to 144 atoms): 311 to 1,207 s each on 32 vCPUs (AMD EPYC).", "search over packings with the learned potential PET-MAD-S and D3, 6 runs (60 to 64 atoms): 293 to 345 s each on 16 vCPUs (AMD EPYC, Intel Xeon).", "rev-vdW-DF2 relaxation in VASP, with the learned potential PET-MAD-S choosing the steps, 3 runs (48 atoms): 387 to 599 s each on 16 vCPUs (AMD EPYC).", "single points in VASP, in rev-vdW-DF2, optB88-vdW, BEEF-vdW (48 atoms): 1,382 s on 16 vCPUs (AMD EPYC)."]}